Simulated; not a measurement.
{"material": "R-3 CrI₃(0001) on Fm-3m Mg₂Ge(111)", "family": "junctions of semiconductors and insulators", "design": {"substrate": "Mg2Ge", "film": "CrI3", "fit": 1}, "method": "One abrupt interface between two stoichiometric slabs in vacuum, at 0 K, with the film strained to the substrate. Indices are on the axes of each space group's standard setting. Each crystal was relaxed beforehand in r²SCAN+rVV10 in VASP. The learned potential PET-MAD ranked its faces and endings, and with D3 chose the arrangement, and but for magnetic metals and some other magnets set the film's thinning and inner displacements and each slab's far face, which DFT holds as they are. r²SCAN+rVV10 in our DFT code (PAW, 480 eV, dipole correction) relaxed up to 6 Å on each side of the interface, and the same atoms of each slab alone, for up to three pairs of endings. The values are those of the pair with the highest work of separation less the cost of its two cuts, which is the potential's less what the bare slabs gain in DFT. Band edges are those of the unstrained bulk crystals in HSE06, plus any spin–orbit shift from r²SCAN in VASP, lined up by the atoms' potentials in each slab's middle, and followed to the interface along any field there.", "check_against_measurements": {"summary": "The valence offsets were compared with published measurements on 103 pairs, whatever face was measured, and the conduction offsets on 40, many of them derived from measured gaps. They were 0.91 and 0.93 eV off (root mean square). Half of the valence offsets were within 0.38 eV, but 19 missed by over 1 eV, and the worst by 3.9 eV. Sorted afterwards, those with a face that is said to be made neutral by a partly filled plane, or with a warning of a field, did no better than predicting no change, and those with a gap of over 6 eV were about 1.2 eV off. The work and the dipole are unchecked. About a fifth of the library was added after this comparison: most of its magnets, ordered alloys and semimetals, every crystal of over 24 atoms, and those with Pr, Nd or a noble gas.", "properties": {"valence offset": {"bar": "missed, with a mean error in a change of 0.92 eV, against a bar of 0.35 and 1.76 for predicting no change", "least_change_taken_as_resolved": "0.95 eV"}, "conduction offset": {"bar": "missed, with a mean error in a change of 0.70 eV, against a bar of 0.35 and 1.42 for predicting no change", "least_change_taken_as_resolved": "0.95 eV"}}}, "known_limit": "Our DFT code often warns that a k-mesh, which is shifted off Γ, lacks the crystal's symmetry. For 107 bulk crystals with that warning, the HSE06 gaps were within 0.1 eV of VASP's. Its effect on the slabs is untested.", "warnings": ["HSE06 can miss a magnet's gap by over 1 eV. It makes those of iron(III)'s and chromium(III)'s oxides too wide, and those of manganese(II)'s compounds too narrow.", "Nothing tests how far the two crystals would react in time, or whether this interface could be grown. Other faces, endings or oxygen contents can give very different values."], "caution": "Some of these results are doubtful; see the notes after them.", "substrate": {"formula": "Mg2Ge", "space_group": "Fm-3m", "lattice_lengths_A": [6.343, 6.343, 6.343], "face": "(111)", "cells_in_the_ending": 1, "outer_planes_before_relaxing": "Mg, Ge at 0.9 Å, Mg at 1.8 Å", "on_the_relaxed_bare_face": "each element's outermost atom lies at a depth of 0.0 Å for Mg and 0.7 Å for Ge", "hse06_gap_eV": 0.42, "r2scan_rvv10_gap_without_spin_orbit_coupling_eV": 0.39, "spin_orbit_coupling_included": true, "bare_ionisation_energy_eV": 3.28, "bare_electron_affinity_eV": 2.86}, "film": {"formula": "CrI3", "space_group": "R-3", "lattice_lengths_A": [6.891, 6.891, 19.985], "face": "(0001)", "cells_in_the_ending": 1, "outer_planes_before_relaxing": "I₃, Cr₂ at 1.6 Å", "on_the_relaxed_bare_face": "each element's outermost atom lies at a depth of 0.0 Å for I and 1.6 Å for Cr", "note": "The lattice lengths are the unstrained crystal's, and the bare levels the strained film's.", "hse06_gap_eV": 1.48, "r2scan_rvv10_gap_without_spin_orbit_coupling_eV": 1.33, "spin_orbit_coupling_included": true, "bare_ionisation_energy_eV": 5.95, "bare_electron_affinity_eV": 4.47}, "fit": "3 cells of CrI₃(0001) on 7 of Mg₂Ge(111), with [1-100] along [2-31], in 121.9 Å² and 243 atoms; the film is strained by −0.6% and −0.6% in the plane and +0.7% along its normal", "values": {"valence_offset_eV": -0.96, "conduction_offset_eV": 0.1, "work_of_separation_J_per_m2": 0.49, "shortest_distance_across_A": 2.86, "interface_dipole_eV": 1.71, "alignment": "between types I and II, as the two conduction edges are nearly level"}, "standard_errors": {}, "definitions": {"valence_offset_eV": "The film's valence edge less the substrate's.", "conduction_offset_eV": "The film's conduction edge less the substrate's.", "work_of_separation_J_per_m2": "The energy to part the interface into two relaxed slabs, with the film still strained.", "shortest_distance_across_A": "The shortest distance between an atom of the substrate and one of the film.", "interface_dipole_eV": "How far joining raises the film's levels against the substrate's, from where a common vacuum level puts them."}, "search": ["the learned potential PET-MAD, with D3's dispersion, relaxed 32 placings, and has a work of separation of 0.38 J/m² for this one", "Mg₂Ge ends, before relaxing and in one cell of its face, in Mg, Ge at 0.9 Å, Mg at 1.8 Å", "CrI₃ ends, before relaxing and in one cell of its face, in I₃, Cr₂ at 1.6 Å", "the potential has no spin, and was given Al in place of Cr", "in the search, magnetic CrI₃ kept its bulk's structure throughout"], "other_endings": [], "bonding": "shortest distance across 2.86 Å (I–Mg, the film's atom first); contacts within 1.17 times their covalent radii and 0.7 Å of both atoms' shortest: I–Mg 4.1 per nm² at 2.86–3.06 Å", "magnetism": ["bulk CrI₃ is ferromagnetic, with 3.2 µB on Cr and 3.0 µB for each formula unit, which came lowest from 8 collinear starts in VASP's r²SCAN before it was relaxed, by 2 meV for each magnetic atom; longer and non-collinear orders weren't tried, and the real crystal's may differ", "in our DFT code's spheres, which differ from VASP's, its magnetic atoms nearest the interface have 3.2 to 3.5 µB on Cr, against 3.0 to 3.1 µB on Cr at the bare face; inside the slab they have 3.1 µB on Cr", "CrI₃'s spin–orbit shifts are for one arbitrary direction of its spins", "with spins started as in the bulk, the joined cell has 73.7 µB, and its parts 72.0"], "moments_of_the_structures_atoms_bohr_magnetons": [-0.0, -0.0, -0.0, -0.0, -0.0, -0.0, -0.0, -0.0, -0.0, -0.0, -0.0, -0.0, -0.0, -0.0, -0.0, -0.0, -0.01, -0.0, -0.0, -0.02, 0.0, -0.0, -0.0, -0.0, -0.0, -0.0, -0.0, -0.0, -0.0, -0.0, -0.0, -0.0, -0.0, -0.0, -0.0, -0.0, -0.0, -0.01, -0.0, 0.0, -0.02, 0.0, -0.0, -0.0, -0.0, -0.0, -0.0, -0.0, -0.0, -0.0, -0.0, -0.0, -0.0, -0.0, -0.0, -0.0, -0.0, -0.0, -0.01, -0.0, -0.0, -0.01, 0.0, -0.0, -0.0, -0.0, -0.0, -0.0, -0.0, -0.0, -0.0, -0.0, -0.0, -0.0, -0.0, -0.0, -0.0, -0.0, -0.0, -0.01, -0.0, -0.0, -0.01, 0.0, -0.0, -0.0, -0.0, -0.0, -0.0, -0.0, -0.0, -0.0, -0.0, -0.0, -0.0, -0.0, -0.0, -0.0, -0.0, -0.0, -0.01, -0.0, -0.0, -0.02, 0.0, -0.0, -0.0, -0.0, -0.0, -0.0, -0.0, -0.0, -0.0, -0.0, -0.0, -0.0, -0.0, -0.0, -0.0, -0.0, -0.0, -0.01, -0.0, 0.0, -0.02, 0.0, -0.0, -0.0, -0.0, -0.0, -0.0, -0.0, -0.0, -0.0, -0.0, -0.0, -0.0, -0.0, -0.0, -0.0, -0.0, -0.0, -0.01, -0.0, -0.0, -0.02, 0.0, -0.07, -0.07, -0.07, 3.06, 3.05, -0.07, -0.07, -0.07, -0.07, -0.07, -0.07, 3.06, 3.06, -0.07, -0.07, -0.07, -0.07, -0.07, -0.07, 3.06, 3.07, -0.07, -0.07, -0.07, -0.08, -0.08, -0.07, 3.19, 3.32, -0.06, -0.06, -0.05, -0.07, -0.07, -0.07, 3.06, 3.05, -0.07, -0.07, -0.07, -0.07, -0.07, -0.07, 3.06, 3.06, -0.07, -0.07, -0.07, -0.07, -0.07, -0.07, 3.06, 3.06, -0.07, -0.07, -0.07, -0.05, -0.07, -0.07, 3.5, 3.32, -0.05, -0.03, -0.06, -0.07, -0.07, -0.07, 3.06, 3.05, -0.07, -0.07, -0.07, -0.07, -0.07, -0.07, 3.06, 3.06, -0.07, -0.07, -0.07, -0.07, -0.07, -0.07, 3.06, 3.06, -0.07, -0.07, -0.07, -0.07, -0.08, -0.07, 3.24, 3.22, -0.07, -0.05, -0.05], "structure": {"cell_A": [[-2.242, 11.652, 0.0], [-8.97, -7.768, 0.0], [0.0, 0.0, 64.0]], "symbols": "Mg Ge Mg Mg Ge Mg Mg Ge Mg Mg Ge Mg Mg Ge Mg Mg Ge Mg Mg Ge Mg Mg Ge Mg Mg Ge Mg Mg Ge Mg Mg Ge Mg Mg Ge Mg Mg Ge Mg Mg Ge Mg Mg Ge Mg Mg Ge Mg Mg Ge Mg Mg Ge Mg Mg Ge Mg Mg Ge Mg Mg Ge Mg Mg Ge Mg Mg Ge Mg Mg Ge Mg Mg Ge Mg Mg Ge Mg Mg Ge Mg Mg Ge Mg Mg Ge Mg Mg Ge Mg Mg Ge Mg Mg Ge Mg Mg Ge Mg Mg Ge Mg Mg Ge Mg Mg Ge Mg Mg Ge Mg Mg Ge Mg Mg Ge Mg Mg Ge Mg Mg Ge Mg Mg Ge Mg Mg Ge Mg Mg Ge Mg Mg Ge Mg Mg Ge Mg Mg Ge Mg Mg Ge Mg Mg Ge Mg I I I Cr Cr I I I I I I Cr Cr I I I I I I Cr Cr I I I I I I Cr Cr I I I I I I Cr Cr I I I I I I Cr Cr I I I I I I Cr Cr I I I I I I Cr Cr I I I I I I Cr Cr I I I I I I Cr Cr I I I I I I Cr Cr I I I I I I Cr Cr I I I", "substrate_atoms": 147, "positions_from_the_learned_potential_A": [[-6.73, -1.29, 7.06], [-6.73, -3.88, 7.76], [-4.48, -2.59, 8.76], [-6.73, -3.88, 10.56], [-4.48, -2.59, 11.5], [-6.73, -1.29, 12.4], [-4.48, -2.59, 14.23], [-6.73, -1.29, 15.14], [-6.73, -3.88, 16.06], [-6.73, -1.29, 17.89], [-6.73, -3.88, 18.81], [-4.48, -2.59, 19.72], [-6.73, -3.88, 21.55], [-4.48, -2.59, 22.47], [-6.73, -1.29, 23.38], [-4.48, -2.59, 25.21], [-6.73, -1.3, 26.11], [-6.72, -3.88, 27.08], [-6.74, -1.29, 28.88], [-6.72, -3.89, 29.85], [-4.49, -2.57, 30.62], [-8.97, 2.59, 7.06], [-8.97, -0.0, 7.76], [-6.73, 1.3, 8.76], [-8.97, -0.0, 10.56], [-6.73, 1.29, 11.5], [-8.97, 2.59, 12.4], [-6.73, 1.29, 14.23], [-8.97, 2.59, 15.14], [-8.97, -0.0, 16.06], [-8.97, 2.59, 17.89], [-8.97, -0.0, 18.81], [-6.73, 1.29, 19.72], [-8.97, -0.0, 21.55], [-6.73, 1.29, 22.47], [-8.97, 2.59, 23.38], [-6.73, 1.29, 25.21], [-8.97, 2.59, 26.11], [-8.97, 0.0, 27.07], [-8.97, 2.61, 28.87], [-8.97, 0.0, 29.8], [-6.73, 1.33, 30.62], [-4.49, 2.59, 7.06], [-4.49, -0.0, 7.76], [-2.24, 1.3, 8.76], [-4.48, -0.0, 10.56], [-2.24, 1.29, 11.5], [-4.48, 2.59, 12.4], [-2.24, 1.29, 14.23], [-4.48, 2.59, 15.14], [-4.48, -0.0, 16.06], [-4.48, 2.59, 17.89], [-4.48, -0.0, 18.81], [-2.24, 1.29, 19.72], [-4.48, -0.0, 21.55], [-2.24, 1.29, 22.47], [-4.48, 2.59, 23.38], [-2.24, 1.29, 25.21], [-4.49, 2.6, 26.11], [-4.49, 0.01, 27.07], [-4.48, 2.6, 28.88], [-4.49, 0.02, 29.81], [-2.24, 1.28, 30.66], [-6.73, 6.47, 7.06], [-6.73, 3.88, 7.76], [-4.48, 5.18, 8.76], [-6.73, 3.88, 10.56], [-4.48, 5.18, 11.5], [-6.73, 6.47, 12.4], [-4.48, 5.18, 14.23], [-6.73, 6.47, 15.14], [-6.73, 3.88, 16.06], [-6.73, 6.47, 17.89], [-6.73, 3.88, 18.81], [-4.48, 5.18, 19.72], [-6.73, 3.88, 21.55], [-4.48, 5.18, 22.47], [-6.73, 6.47, 23.38], [-4.48, 5.18, 25.21], [-6.73, 6.48, 26.1], [-6.73, 3.89, 27.07], [-6.74, 6.47, 28.88], [-6.73, 3.91, 29.83], [-4.46, 5.2, 30.67], [-8.97, -5.18, 7.06], [-0.0, -0.0, 7.76], [-8.97, 5.18, 8.76], [-11.21, 3.88, 10.56], [-8.97, 5.18, 11.5], [-8.97, -5.18, 12.4], [-8.97, 5.18, 14.23], [-8.97, -5.18, 15.14], [0.0, 0.0, 16.06], [-8.97, -5.18, 17.89], [0.0, 0.0, 18.81], [-8.97, 5.18, 19.72], [0.0, 0.0, 21.55], [-8.97, 5.18, 22.47], [-8.97, -5.18, 23.38], [-8.97, 5.18, 25.21], [-8.97, -5.18, 26.11], [-0.01, -0.0, 27.07], [-8.97, -5.18, 28.88], [-0.01, -0.01, 29.81], [-9.0, 5.16, 30.71], [-2.24, 6.47, 7.06], [-2.24, 3.88, 7.76], [-8.97, -2.59, 8.76], [-2.24, 3.88, 10.56], [-8.97, -2.59, 11.5], [-2.24, 6.47, 12.4], [-8.97, -2.59, 14.23], [-2.24, 6.47, 15.14], [-2.24, 3.88, 16.06], [-2.24, 6.47, 17.89], [-2.24, 3.88, 18.81], [-8.97, -2.59, 19.72], [-2.24, 3.88, 21.55], [-8.97, -2.59, 22.47], [-2.24, 6.47, 23.38], [-8.97, -2.59, 25.21], [-2.24, 6.47, 26.1], [-2.24, 3.88, 27.07], [-2.24, 6.46, 28.87], [-2.24, 3.87, 29.83], [-8.97, -2.62, 30.66], [-2.24, -1.29, 7.06], [-4.49, 7.77, 7.76], [-2.24, 9.06, 8.76], [-4.48, 7.77, 10.56], [-2.24, 9.06, 11.5], [-2.24, -1.29, 12.4], [-2.24, 9.06, 14.23], [-2.24, -1.29, 15.14], [-4.48, 7.77, 16.06], [-2.24, -1.29, 17.89], [-4.48, 7.77, 18.81], [-2.24, 9.06, 19.72], [-4.48, 7.77, 21.55], [-2.24, 9.06, 22.47], [-2.24, -1.29, 23.38], [-2.24, 9.06, 25.21], [-2.25, -1.3, 26.1], [-4.49, 7.76, 27.07], [-2.26, -1.28, 28.86], [-4.5, 7.76, 29.81], [-2.26, 9.05, 30.56], [-5.47, 4.99, 56.94], [-3.77, -2.84, 56.94], [-2.43, 7.37, 56.94], [-4.64, 7.06, 55.38], [-9.87, -2.0, 55.36], [-6.79, 6.54, 53.8], [-4.01, 9.19, 53.8], [-3.11, 5.45, 53.8], [-8.46, 2.4, 50.24], [-2.28, 7.52, 50.24], [-0.93, -0.39, 50.24], [-3.14, -0.71, 48.67], [-10.62, 1.88, 48.66], [-9.78, 3.95, 47.09], [-9.24, 0.13, 47.09], [-3.86, 9.34, 47.09], [-2.48, 7.58, 43.53], [-5.27, 4.93, 43.53], [-3.92, -2.98, 43.53], [-10.62, 1.88, 41.97], [-4.64, 7.06, 41.95], [-3.8, 9.13, 40.39], [-9.99, 4.01, 40.39], [-9.09, 0.27, 40.39], [-5.47, 4.99, 36.83], [-3.77, -2.84, 36.83], [-2.43, 7.37, 36.83], [-4.64, 7.06, 35.26], [-9.87, -2.0, 35.25], [-6.79, 6.54, 33.68], [-4.01, 9.19, 33.68], [-3.11, 5.45, 33.68], [-0.98, -0.19, 56.94], [-1.53, 3.64, 56.94], [-6.91, -5.57, 56.94], [-9.12, -5.89, 55.38], [-7.63, 4.47, 55.36], [-2.31, 1.36, 53.8], [-8.49, -3.76, 53.8], [-9.83, 4.16, 53.8], [-3.97, -2.78, 50.24], [-6.76, -5.43, 50.24], [-7.66, -1.69, 50.24], [-9.87, -2.0, 48.67], [-6.13, -3.3, 48.66], [-5.3, -1.23, 47.09], [-7.0, 6.6, 47.09], [-8.34, -3.61, 47.09], [-6.96, -5.37, 43.53], [-0.78, -0.25, 43.53], [-1.68, 3.49, 43.53], [-6.13, -3.3, 41.97], [-9.12, -5.89, 41.95], [-8.29, -3.82, 40.39], [-5.5, -1.17, 40.39], [-6.84, 6.75, 40.39], [-0.98, -0.19, 36.83], [-1.53, 3.64, 36.83], [-6.91, -5.57, 36.83], [-9.12, -5.89, 35.26], [-7.63, 4.47, 35.25], [-2.31, 1.36, 33.68], [-8.49, -3.76, 33.68], [-9.83, 4.16, 33.68], [-7.71, -1.48, 56.94], [-8.26, 2.34, 56.94], [-4.67, 0.9, 56.94], [-6.88, 0.59, 55.38], [-3.14, -0.71, 55.36], [-9.04, 0.07, 53.8], [-6.25, 2.72, 53.8], [-5.35, -1.02, 53.8], [-1.73, 3.7, 50.24], [-4.52, 1.05, 50.24], [-5.42, 4.79, 50.24], [-7.63, 4.47, 48.67], [-3.89, 3.18, 48.66], [-3.06, 5.25, 47.09], [-2.51, 1.42, 47.09], [-6.1, 2.86, 47.09], [-4.72, 1.11, 43.53], [-7.51, -1.54, 43.53], [-8.41, 2.2, 43.53], [-3.89, 3.18, 41.97], [-6.88, 0.59, 41.95], [-6.05, 2.66, 40.39], [-3.26, 5.3, 40.39], [-2.36, 1.57, 40.39], [-7.71, -1.48, 36.83], [-8.26, 2.34, 36.83], [-4.67, 0.9, 36.83], [-6.88, 0.59, 35.26], [-3.14, -0.71, 35.25], [-9.04, 0.07, 33.68], [-6.25, 2.72, 33.68], [-5.35, -1.02, 33.68]], "relaxed_positions_A": [[-6.73, -1.29, 7.06], [-6.73, -3.88, 7.76], [-4.48, -2.59, 8.76], [-6.73, -3.88, 10.56], [-4.48, -2.59, 11.5], [-6.73, -1.29, 12.4], [-4.48, -2.59, 14.23], [-6.73, -1.29, 15.14], [-6.73, -3.88, 16.06], [-6.73, -1.29, 17.89], [-6.73, -3.88, 18.81], [-4.48, -2.59, 19.72], [-6.73, -3.88, 21.55], [-4.48, -2.59, 22.47], [-6.73, -1.29, 23.38], [-4.48, -2.59, 25.21], [-6.73, -1.29, 26.13], [-6.72, -3.88, 27.1], [-6.73, -1.3, 28.94], [-6.71, -3.9, 29.86], [-4.5, -2.56, 30.81], [-8.97, 2.59, 7.06], [-8.97, -0.0, 7.76], [-6.73, 1.3, 8.76], [-8.97, -0.0, 10.56], [-6.73, 1.29, 11.5], [-8.97, 2.59, 12.4], [-6.73, 1.29, 14.23], [-8.97, 2.59, 15.14], [-8.97, 0.0, 16.06], [-8.97, 2.59, 17.89], [-8.97, 0.0, 18.81], [-6.73, 1.29, 19.72], [-8.97, 0.0, 21.55], [-6.73, 1.29, 22.47], [-8.97, 2.59, 23.38], [-6.73, 1.29, 25.21], [-8.97, 2.59, 26.13], [-8.97, 0.01, 27.1], [-8.96, 2.59, 28.93], [-8.98, 0.0, 29.87], [-6.72, 1.35, 30.81], [-4.49, 2.59, 7.06], [-4.49, -0.0, 7.76], [-2.24, 1.3, 8.76], [-4.48, -0.0, 10.56], [-2.24, 1.29, 11.5], [-4.48, 2.59, 12.4], [-2.24, 1.29, 14.23], [-4.48, 2.59, 15.14], [-4.48, 0.0, 16.06], [-4.48, 2.59, 17.89], [-4.48, 0.0, 18.81], [-2.24, 1.29, 19.72], [-4.48, 0.0, 21.55], [-2.24, 1.29, 22.47], [-4.48, 2.59, 23.38], [-2.24, 1.29, 25.21], [-4.49, 2.6, 26.12], [-4.5, 0.01, 27.09], [-4.48, 2.6, 28.92], [-4.5, 0.01, 29.83], [-2.25, 1.29, 30.77], [-6.73, 6.47, 7.06], [-6.73, 3.88, 7.76], [-4.48, 5.18, 8.76], [-6.73, 3.88, 10.56], [-4.48, 5.18, 11.5], [-6.73, 6.47, 12.4], [-4.48, 5.18, 14.23], [-6.73, 6.47, 15.14], [-6.73, 3.88, 16.06], [-6.73, 6.47, 17.89], [-6.73, 3.88, 18.81], [-4.48, 5.18, 19.72], [-6.73, 3.88, 21.55], [-4.48, 5.18, 22.47], [-6.73, 6.47, 23.38], [-4.48, 5.18, 25.21], [-6.73, 6.48, 26.11], [-6.73, 3.9, 27.09], [-6.73, 6.47, 28.92], [-6.73, 3.91, 29.84], [-4.48, 5.21, 30.81], [-8.97, -5.18, 7.06], [-0.0, -0.0, 7.76], [-8.97, 5.18, 8.76], [-11.21, 3.88, 10.56], [-8.97, 5.18, 11.5], [-8.97, -5.18, 12.4], [-8.97, 5.18, 14.23], [-8.97, -5.18, 15.14], [0.0, 0.0, 16.06], [-8.97, -5.18, 17.89], [0.0, 0.0, 18.81], [-8.97, 5.18, 19.72], [0.0, 0.0, 21.55], [-8.97, 5.18, 22.47], [-8.97, -5.18, 23.38], [-8.97, 5.18, 25.21], [-8.97, -5.18, 26.13], [-0.01, -0.01, 27.09], [-8.96, -5.19, 28.93], [-0.01, -0.02, 29.83], [-8.99, 5.17, 30.82], [-2.24, 6.47, 7.06], [-2.24, 3.88, 7.76], [-8.97, -2.59, 8.76], [-2.24, 3.88, 10.56], [-8.97, -2.59, 11.5], [-2.24, 6.47, 12.4], [-8.97, -2.59, 14.23], [-2.24, 6.47, 15.14], [-2.24, 3.88, 16.06], [-2.24, 6.47, 17.89], [-2.24, 3.88, 18.81], [-8.97, -2.59, 19.72], [-2.24, 3.88, 21.55], [-8.97, -2.59, 22.47], [-2.24, 6.47, 23.38], [-8.97, -2.59, 25.21], [-2.24, 6.48, 26.12], [-2.24, 3.88, 27.09], [-2.24, 6.45, 28.92], [-2.25, 3.87, 29.83], [-8.98, -2.62, 30.81], [-2.24, -1.29, 7.06], [-4.49, 7.77, 7.76], [-2.24, 9.06, 8.76], [-4.48, 7.77, 10.56], [-2.24, 9.06, 11.5], [-2.24, -1.29, 12.4], [-2.24, 9.06, 14.23], [-2.24, -1.29, 15.14], [-4.48, 7.77, 16.06], [-2.24, -1.29, 17.89], [-4.48, 7.77, 18.81], [-2.24, 9.06, 19.72], [-4.48, 7.77, 21.55], [-2.24, 9.06, 22.47], [-2.24, -1.29, 23.38], [-2.24, 9.06, 25.21], [-2.25, -1.29, 26.12], [-4.49, 7.77, 27.09], [-2.26, -1.3, 28.9], [-4.51, 7.77, 29.82], [-2.29, 9.07, 30.74], [-5.46, 4.98, 56.86], [-3.77, -2.85, 56.86], [-2.42, 7.37, 56.86], [-4.63, 7.05, 55.3], [-9.86, -2.01, 55.28], [-6.79, 6.53, 53.72], [-4.0, 9.18, 53.72], [-3.1, 5.44, 53.72], [-8.45, 2.39, 50.16], [-2.27, 7.51, 50.16], [-0.93, -0.4, 50.16], [-3.14, -0.72, 48.59], [-10.61, 1.87, 48.58], [-9.78, 3.94, 47.01], [-9.23, 0.12, 47.01], [-3.85, 9.33, 47.01], [-2.47, 7.57, 43.45], [-5.26, 4.92, 43.45], [-3.92, -2.99, 43.45], [-10.61, 1.87, 41.89], [-4.63, 7.05, 41.87], [-3.8, 9.12, 40.31], [-9.98, 4.0, 40.31], [-9.08, 0.26, 40.31], [-5.44, 4.95, 36.74], [-3.78, -2.89, 36.79], [-2.46, 7.37, 36.79], [-4.64, 7.05, 35.2], [-9.84, -1.99, 35.26], [-6.81, 6.56, 33.55], [-3.95, 9.22, 33.58], [-3.19, 5.4, 33.54], [-0.98, -0.2, 56.86], [-1.52, 3.63, 56.86], [-6.91, -5.58, 56.86], [-9.12, -5.9, 55.3], [-7.62, 4.46, 55.28], [-2.3, 1.35, 53.72], [-8.49, -3.77, 53.72], [-9.83, 4.15, 53.72], [-3.97, -2.79, 50.16], [-6.75, -5.43, 50.16], [-7.65, -1.7, 50.16], [-9.86, -2.01, 48.59], [-6.13, -3.31, 48.58], [-5.29, -1.24, 47.01], [-6.99, 6.59, 47.01], [-8.33, -3.62, 47.01], [-6.96, -5.38, 43.45], [-0.78, -0.26, 43.45], [-1.68, 3.48, 43.45], [-6.13, -3.31, 41.89], [-9.12, -5.9, 41.87], [-8.28, -3.83, 40.31], [-5.5, -1.18, 40.31], [-6.84, 6.74, 40.31], [-0.98, -0.27, 36.8], [-1.54, 3.63, 36.77], [-6.88, -5.5, 36.79], [-9.08, -5.86, 35.22], [-7.63, 4.48, 35.21], [-2.39, 1.45, 33.63], [-8.41, -3.59, 33.5], [-9.8, 4.14, 33.54], [-7.71, -1.49, 56.86], [-8.25, 2.33, 56.86], [-4.66, 0.89, 56.86], [-6.87, 0.58, 55.3], [-3.14, -0.72, 55.28], [-9.03, 0.06, 53.72], [-6.24, 2.71, 53.72], [-5.34, -1.03, 53.72], [-1.73, 3.69, 50.16], [-4.51, 1.04, 50.16], [-5.41, 4.78, 50.16], [-7.62, 4.46, 48.59], [-3.88, 3.17, 48.58], [-3.05, 5.24, 47.01], [-2.51, 1.41, 47.01], [-6.09, 2.85, 47.01], [-4.72, 1.1, 43.45], [-7.5, -1.55, 43.45], [-8.4, 2.19, 43.45], [-3.88, 3.17, 41.89], [-6.87, 0.58, 41.87], [-6.04, 2.65, 40.31], [-3.25, 5.3, 40.31], [-2.35, 1.56, 40.31], [-7.67, -1.51, 36.88], [-8.28, 2.37, 36.82], [-4.65, 0.9, 36.81], [-6.89, 0.55, 35.32], [-3.14, -0.74, 35.25], [-9.08, 0.13, 33.73], [-6.19, 2.59, 33.56], [-5.36, -1.17, 33.66]], "largest_force_eV_per_A": 0.075}, "notes_on_the_results": {"warnings": ["The joined cell has next to no gap in r²SCAN, so the offsets depend on how the states there are filled."]}, "run_times": ["structure search with the learned potential PET-MAD and D3 (243 atoms): 181 s on 16 vCPUs (AMD EPYC).", "r²SCAN+rVV10 potentials and edges of a bulk crystal in our DFT code, 2 runs (3 to 8 atoms): 4 to 17 s each on 16 vCPUs (AMD EPYC).", "HSE06 band edges of a bulk crystal in our DFT code, 2 runs (3 to 8 atoms): 9 to 21 s each on 16 vCPUs (AMD EPYC).", "r²SCAN+rVV10 relaxation of a slab in our DFT code (243 atoms): 4,376 s on 60 vCPUs (Intel Xeon).", "r²SCAN+rVV10 single point of a slab in our DFT code (243 atoms): 1,107 s on 60 vCPUs (Intel Xeon).", "r²SCAN+rVV10 relaxation of a slab in our DFT code, 2 runs (96 to 147 atoms): 120 to 142 s each on 16 vCPUs (Intel Xeon).", "r²SCAN+rVV10 single point of a slab in our DFT code, 2 runs (96 to 147 atoms): 81 to 156 s each on 16 vCPUs (Intel Xeon)."]}